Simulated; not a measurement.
{"property": "how strain changes a point defect's energies", "host": "α-Al2O3", "formula": "Al2O3", "defect": "a vacancy of Al", "symbol": "v_Al", "method": "Plane-wave PAW DFT, in a supercell of 190 sites with one k-point away from Γ, Gaussian smearing of 0.01 eV and no symmetry, at 0 K and without vibrations, dispersion or spin–orbit coupling. Each charge starts from its own lowest site, structure and spin, which a search of many sites, rebonded shapes and random moves had found in r²SCAN and HSE06, without strain and with an older build. HSE06 relaxed the atoms to 0.005 eV/Å without strain, and to 0.01 at each strain of the series. DD-r²SCAN, r²SCAN and HSEsol each moved the atoms again, without strain. Each method has its own lattice and elastic constants, and its cutoff's middle is 510 eV in HSE06, 570 eV in DD-r²SCAN, 570 eV in r²SCAN and 570 eV in HSEsol. DD-r²SCAN is a dielectric-dependent global hybrid on r²SCAN, whose 32.2% of exact exchange is the inverse of r²SCAN's optical permittivity. G₀W₀ gives only the slope of the host's gap, on r²SCAN's orbitals and lattice and among 4×4×4 k-points. Each relaxed cell was searched for lower electronic states, with an open shell's net spin held. A strained one starts from the unstrained structure and magnetic order, so another form may come lower under strain. Dipoles come from the stress less the perfect supercell's, averaged over the defect's own symmetry. Charged formation energies have Kumagai and Oba's correction, with r²SCAN's static permittivity and its slope in the strain. Their dipoles take the band edge's own slope, in place of the program's estimated offset.", "known_error": "Against measurements, and as a share of their mean size, HSE06 missed the volumes of 12 dopants in Si, Ge, GaAs and diamond by 20% on average, the pressure shifts of 16 levels in Si, Ge, GaAs and InP by 19%, and the traceless dipoles of 6 defects in Si and diamond by 26%, with every clear sign right. Most of those levels' shifts are largely the band's own. No other host was checked, and so no oxide or nitride.", "definitions": "Strain and stress are positive in tension. The conventional cell's a lies along x and its b in the plane of x and y, and tensors are listed as xx, yy, zz, yz, xz and xy. The elastic dipole is minus the formation energy's slope in the strain, with the atoms' chemical potentials fixed. The relaxation volume is that energy's slope in the pressure, where 1 Å³ is 6.24 meV/GPa. It's the crystal's change of volume at a fixed number of sites. An atom's listed neighbours are only its nearest, and may leave out bonds that are over about a tenth longer. So these volumes and the series leave out the new site that a vacancy's atom may take elsewhere, which its formation volume and enthalpy would include. A charged defect's values depend on where its electrons go, and have the Fermi level tied to the valence band's top unless they name the conduction band. Where a strain splits either edge, dipoles and slopes take its mean, while the series takes the highest valence state and the lowest conduction one. Under biaxial strain the crystal is a film on the named plane with a free face, and under uniaxial stress a bar along the named direction with free sides, both by linear elasticity. Slopes are for the printed orientation under each equivalent plane or direction. The series takes at each sign the one that lowers the energy most, as if the defect could turn. Each charge is oriented and turned by itself, so the difference of two charges' printed slopes needn't be a level's. The values hold only for the printed form and its copies under the host's symmetry. Any form on an unlike site or along an unlike bond wasn't strained, though it can lie close in energy and have slopes of the other sign.", "notes": ["By the search it can also take the charge 0, +1, +2 and +3, at which it wasn't strained.", "All the methods share a supercell and k-point that needn't have the host's symmetry. Where an unpaired electron has nearly equal orbitals to choose from, that can pick one or turn the dipole.", "r²SCAN has no value for the charge -2, since its spin was shared out differently."], "host_crystal": {"space_group": "R-3c", "a_b_c_Å": {"HSE06": [4.753, 4.753, 12.98], "DD-r²SCAN": [4.719, 4.719, 12.89], "r²SCAN": [4.759, 4.759, 12.996], "HSEsol": [4.73, 4.73, 12.906]}, "volume_per_atom_Å3": {"HSE06": 8.46, "DD-r²SCAN": 8.29, "r²SCAN": 8.5, "HSEsol": 8.34}, "bulk_modulus_GPa": {"HSE06": 258, "DD-r²SCAN": 277, "r²SCAN": 255, "HSEsol": 266}, "elastic_constants_in_HSE06_GPa": {"C11": 500, "C12": 166, "C13": 121, "C14": 21, "C24": -21, "C33": 503, "C44": 150, "C56": 21, "C66": 167}, "band_gap_eV": {"HSE06": 8.17, "DD-r²SCAN": 10.51, "r²SCAN": 7.15, "HSEsol": 8.29}, "gap_under_pressure_meV_per_GPa": {"HSE06": 51.3, "DD-r²SCAN": 50.2, "r²SCAN": 49.6, "HSEsol": 49.6, "G₀W₀": 56.8}, "dipole_to_add_per_unit_charge_for_the_conduction_band_in_HSE06_eV": [17.6, 17.6, 5.3, 0.0, 0.0, 0.0]}, "states": [{"charge": -1, "net_spin_μB": 2, "structure_in_HSE06": {"point_group_within_0.04_Å": "1", "in_words": "A site of Al, which in the perfect crystal has 6 neighbours at a mean 1.91 Å, is empty, with 6 O at 1.97 to 2.12 Å from its middle. The largest moments, in μB, are 0.73 on O and 0.73 on O.", "nearest_atoms_Å": ["O -0.75 1.58 0.90", "O 1.86 -0.12 0.86", "O -1.03 -1.55 0.86", "O 0.75 -1.35 -1.42", "O 0.79 1.32 -1.44", "O -1.55 0.00 -1.44"]}, "elastic_dipole_eV": {"HSE06": [8.0, 10.1, 5.3, 0.5, 0.1, -0.6], "DD-r²SCAN": [8.7, 10.4, 5.2, 0.6, 0.4, -0.9], "r²SCAN": [6.7, 6.7, 3.0, 0.0, 0.0, 0.0], "HSEsol": [7.4, 9.5, 4.6, 0.5, 0.1, -0.5]}, "relaxation_volume_Å3": {"HSE06": 4.8, "DD-r²SCAN": 4.6, "r²SCAN": 3.4, "HSEsol": 4.3}, "relaxation_volume_with_the_Fermi_level_at_the_conduction_band_Å3": {"HSE06": -3.4, "DD-r²SCAN": -3.4, "r²SCAN": -4.6, "HSEsol": -3.7}, "slopes_of_the_formation_energy": {"meV_per_%_of_biaxial_strain": {"(0 0 1)": {"HSE06": -155, "DD-r²SCAN": -166, "r²SCAN": -119, "HSEsol": -146}}, "meV_per_%_of_strain_under_uniaxial_stress": {"[1 0 0]": {"HSE06": -40, "DD-r²SCAN": -47, "r²SCAN": -42, "HSEsol": -37}, "[0 1 0]": {"HSE06": -68, "DD-r²SCAN": -75, "r²SCAN": -42, "HSEsol": -64}, "[1 1 0]": {"HSE06": -55, "DD-r²SCAN": -54, "r²SCAN": -42, "HSEsol": -53}}}}, {"charge": -2, "net_spin_μB": 1, "structure_in_HSE06": {"point_group_within_0.04_Å": "1", "in_words": "One Al lies between the sites, with 6 O at 1.91 to 1.93 Å. A site of Al, which in the perfect crystal has 6 neighbours at a mean 1.91 Å, is empty, with 3 O at 1.91 Å and 3 O at 2.10 to 2.11 Å from its middle. A site of Al, which in the perfect crystal has 6 neighbours at a mean 1.91 Å, is empty, with 3 O at 1.89 to 1.91 Å and 3 O at 2.09 to 2.17 Å from its middle. The largest moments, in μB, are 0.74 on O.", "nearest_atoms_Å": ["Al 0.00 0.00 0.00", "O 1.64 -0.10 -0.99", "O -0.92 -1.36 -0.97", "O 0.93 1.37 0.97", "O -1.65 0.12 0.96", "O -0.72 1.50 -0.98", "O 0.73 -1.48 0.96", "O -1.51 0.02 -3.36", "O 0.77 -1.29 -3.37", "O -0.78 -1.33 3.35", "O 1.54 -0.01 3.36", "O -0.76 1.34 3.35", "O 0.77 1.40 -3.39"]}, "Bader_charges_and_volumes_in_HSE06": "Al +2.58 e and 3.2 Å³", "elastic_dipole_eV": {"HSE06": [12.5, 11.8, 2.2, 2.3, 0.1, -1.2], "DD-r²SCAN": [12.8, 12.3, 2.2, 2.4, -0.2, -1.1], "HSEsol": [12.0, 11.3, 0.8, 2.2, 0.3, -1.3]}, "relaxation_volume_Å3": {"HSE06": 5.3, "DD-r²SCAN": 5.1, "HSEsol": 4.7}, "relaxation_volume_with_the_Fermi_level_at_the_conduction_band_Å3": {"HSE06": -11.1, "DD-r²SCAN": -11.0, "HSEsol": -11.2}, "slopes_of_the_formation_energy": {"meV_per_%_of_biaxial_strain": {"(0 0 1)": {"HSE06": -232, "DD-r²SCAN": -241, "HSEsol": -229}}, "meV_per_%_of_strain_under_uniaxial_stress": {"[1 0 0]": {"HSE06": -82, "DD-r²SCAN": -84, "HSEsol": -81}, "[0 1 0]": {"HSE06": -95, "DD-r²SCAN": -97, "HSEsol": -95}, "[1 1 0]": {"HSE06": -68, "DD-r²SCAN": -73, "HSEsol": -65}}}}, {"charge": -3, "net_spin_μB": 0, "structure_in_HSE06": {"point_group_within_0.1_Å": "-3", "in_words": "One Al lies between the sites, with 6 O at 1.91 to 1.92 Å. A site of Al, which in the perfect crystal has 6 neighbours at a mean 1.91 Å, is empty, with 3 O at 1.91 Å and 3 O at 2.10 Å from its middle. A second has the same distances.", "nearest_atoms_Å": ["Al 0.00 0.00 0.00", "O -0.93 -1.37 -0.97", "O 0.93 1.37 0.97", "O 1.65 -0.12 -0.97", "O -1.65 0.12 0.97", "O -0.72 1.49 -0.97", "O 0.72 -1.49 0.97", "O -1.54 0.01 -3.35", "O -0.78 -1.33 3.36", "O 1.54 -0.01 3.36", "O 0.78 1.33 -3.35", "O -0.76 1.34 3.36", "O 0.76 -1.34 -3.35"]}, "Bader_charges_and_volumes_in_HSE06": "Al +2.58 e and 3.2 Å³", "elastic_dipole_eV": {"HSE06": [16.9, 16.9, -0.6, 0.0, 0.0, 0.0], "DD-r²SCAN": [17.3, 17.3, -0.9, 0.0, 0.0, 0.0], "r²SCAN": [16.3, 16.3, -1.8, 0.0, 0.0, 0.0], "HSEsol": [16.5, 16.5, -2.1, 0.0, 0.0, 0.0]}, "relaxation_volume_Å3": {"HSE06": 6.6, "DD-r²SCAN": 6.3, "r²SCAN": 6.2, "HSEsol": 5.9}, "relaxation_volume_with_the_Fermi_level_at_the_conduction_band_Å3": {"HSE06": -18.0, "DD-r²SCAN": -17.9, "r²SCAN": -17.7, "HSEsol": -17.9}, "slopes_of_the_formation_energy": {"meV_per_%_of_biaxial_strain": {"(0 0 1)": {"HSE06": -342, "DD-r²SCAN": -351, "r²SCAN": -335, "HSEsol": -340}}, "meV_per_%_of_strain_under_uniaxial_stress": {"[1 0 0], [0 1 0], [1 1 0]": {"HSE06": -120, "DD-r²SCAN": -124, "r²SCAN": -118, "HSEsol": -120}}}}], "levels": [{"transition": "(-1/-2)", "above_the_valence_band_eV": {"HSE06": 1.63, "DD-r²SCAN": 2.73, "HSEsol": 1.61}, "growth_of_its_distance_from_the_valence_band_meV_per_GPa": {"HSE06": 4, "DD-r²SCAN": 3, "HSEsol": 3}, "growth_of_its_distance_from_the_conduction_band_meV_per_GPa": {"HSE06": 48, "DD-r²SCAN": 47, "HSEsol": 47}}, {"transition": "(-2/-3)", "above_the_valence_band_eV": {"HSE06": 1.88, "DD-r²SCAN": 2.98, "HSEsol": 1.84}, "growth_of_its_distance_from_the_valence_band_meV_per_GPa": {"HSE06": 8, "DD-r²SCAN": 7, "HSEsol": 8}, "growth_of_its_distance_from_the_conduction_band_meV_per_GPa": {"HSE06": 43, "DD-r²SCAN": 43, "HSEsol": 42}}], "agreement_of_the_methods": "Each of the defect's volumes and slopes has 3 to 4 methods. Of the 19 that aren't close to zero, they agree on every sign, and their range is a median 11% of the largest size. They agree on the order of the charges' volumes.", "series_in_HSE06": {"hydrostatic_pressure": {"volume_change_%": [-1.5, 0.0, 1.5], "pressure_GPa": [3.99, 0.0, -3.74], "band_gap_eV": [8.369, 8.17, 7.973], "charge_-1": {"change_in_formation_energy_meV": [108, 0, -122], "mean_distance_from_an_empty_site_of_Al_to_its_neighbours_Å": [2.043, 2.064, 2.085]}, "charge_-2": {"change_in_formation_energy_meV": [118, 0, -133], "mean_distance_from_an_empty_site_of_Al_to_its_neighbours_less_any_that_has_left_its_site_Å": [1.993, 2.008, 2.023]}, "charge_-3": {"change_in_formation_energy_meV": [148, 0, -162], "mean_distance_from_an_empty_site_of_Al_to_its_neighbours_less_any_that_has_left_its_site_Å": [1.992, 2.007, 2.022]}, "(-1/-2)_above_the_valence_band_eV": [1.64, 1.631, 1.62], "(-2/-3)_above_the_valence_band_eV": [1.915, 1.885, 1.856]}, "biaxial_strain_on_(0 0 1)": {"strain_%": [-2.0, -1.0, 0.0, 1.0, 2.0], "stress_GPa": [-13.01, -6.29, 0.0, 5.88, 11.37], "volume_change_per_unit_strain": 1.52, "band_gap_eV": [8.594, 8.408, 8.17, 7.843, 7.519], "rise_of_the_valence_top_beyond_its_mean_slope_meV": [222, 88, 0, -2, -6], "charge_-1": {"change_in_formation_energy_meV": [-2, 46, 0, -174, -381], "mean_distance_from_an_empty_site_of_Al_to_its_neighbours_Å": [2.02, 2.043, 2.064, 2.086, 2.106]}, "charge_-2": {"change_in_formation_energy_meV": [-59, 36, 0, -242, -508], "mean_distance_from_an_empty_site_of_Al_to_its_neighbours_less_any_that_has_left_its_site_Å": [1.982, 1.995, 2.008, 2.022, 2.035]}, "charge_-3": {"change_in_formation_energy_meV": [-59, 58, 0, -344, -706], "mean_distance_from_an_empty_site_of_Al_to_its_neighbours_less_any_that_has_left_its_site_Å": [1.982, 1.994, 2.007, 2.021, 2.034]}, "(-1/-2)_above_the_valence_band_eV": [1.573, 1.62, 1.631, 1.563, 1.504], "(-2/-3)_above_the_valence_band_eV": [1.885, 1.907, 1.885, 1.782, 1.687]}, "uniaxial_stress_along_[1 0 0]_unless_another_is_named": {"strain_%": [-1.0, 0.0, 1.0], "stress_GPa": [-4.3, 0.0, 4.23], "volume_change_per_unit_strain": 0.53, "band_gap_eV": [8.242, 8.17, 8.053], "rise_of_the_valence_top_beyond_its_mean_slope_meV": [40, 0, 0], "charge_-1": {"direction": ["[1 0 0]", null, "[0 1 0]"], "change_in_formation_energy_meV": [-7, 0, -77], "mean_distance_from_an_empty_site_of_Al_to_its_neighbours_Å": [2.058, 2.064, 2.072]}, "charge_-2": {"direction": ["[1 1 0]", null, "[0 1 0]"], "change_in_formation_energy_meV": [-20, 0, -98], "mean_distance_from_an_empty_site_of_Al_to_its_neighbours_less_any_that_has_left_its_site_Å": [2.003, 2.008, 2.013]}, "charge_-3": {"change_in_formation_energy_meV": [-7, 0, -122], "mean_distance_from_an_empty_site_of_Al_to_its_neighbours_less_any_that_has_left_its_site_Å": [2.003, 2.007, 2.012]}, "(-1/-2)_above_the_valence_band_eV": [1.618, 1.631, 1.61], "(-2/-3)_above_the_valence_band_eV": [1.898, 1.885, 1.861]}}, "run_times": ["HSE06 relaxation and search for lower states of the perfect supercell, in the DFT code (190 atoms): 35 s on one H200.", "HSE06 relaxation and search for lower states, in the DFT code, 3 runs (189 atoms): 26 to 37 s each on one H200.", "HSE06 relaxations and searches for lower states under strain of the perfect supercell, in the DFT code (190 atoms): 43 s on one H100.", "HSE06 relaxations and searches for lower states under strain of the perfect supercell, in the DFT code, 4 runs (190 atoms): 38 to 74 s each on one H200.", "HSE06 relaxations and searches for lower states under strain, in the DFT code, 2 runs (189 atoms): 163 to 182 s each on one H200.", "HSE06 relaxations and searches for lower states under strain, in the DFT code (189 atoms): 176 s on one H100.", "DD-r²SCAN relaxation and search for lower states of the perfect supercell, in the DFT code (190 atoms): 36 s on one H200.", "DD-r²SCAN relaxation and search for lower states, in the DFT code, 2 runs (189 atoms): 33 to 44 s each on one H200.", "DD-r²SCAN relaxation and search for lower states, in the DFT code (189 atoms): 41 s on one H100.", "r²SCAN relaxation and search for lower states of the perfect supercell, in the DFT code (190 atoms): 118 s on 8 vCPUs (AMD EPYC).", "r²SCAN relaxation and search for lower states, in the DFT code, 3 runs (189 atoms): 77 to 527 s each on 8 vCPUs (AMD EPYC).", "HSEsol relaxation and search for lower states of the perfect supercell, in the DFT code (190 atoms): 35 s on one H200.", "HSEsol relaxation and search for lower states, in the DFT code (189 atoms): 41 s on one H100.", "HSEsol relaxation and search for lower states, in the DFT code, 2 runs (189 atoms): 32 to 47 s each on one H200."]}